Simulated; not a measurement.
{"material": "amorphous Si₈₁Mg₁₄Y₅ oxynitride with 39% N", "family": "silicate, aluminate and oxynitride glasses", "design": {"Al": 0, "Mg": 14, "Sr": 0, "La": 0, "Y": 5, "Sc": 0, "Ta": 0, "Ti": 0, "nitrogen": 39}, "nominal_atomic_percent": {"Si": 31.95, "Mg": 5.52, "Y": 1.97, "O": 36.94, "N": 23.62}, "method": "One small cell of this glass, which a learned potential quenched from the melt. r²SCAN in the DFT code relaxed the atoms without spin, in a cell whose volume the potential had set, and HSE06 was run on the result. A gap lies between a cell's highest filled and lowest empty levels at Γ, so tail and defect states count. The formation energy is from the elements' crystals and O₂ and N₂ molecules, with no correction. The quench is many orders of magnitude faster than any real melt's, and the glass has no hydrogen or pores, so a deposited film may be denser or lighter. This composition may crystallise, unmix or lose nitrogen when it is really melted.", "check_against_measurements": "None of these values has been checked against measurements.", "atoms_in_the_cell": {"Mg": 4, "N": 18, "O": 28, "Si": 24, "Y": 2}, "shows_crystalline_order": false, "formation_energy_ev_per_atom": -2.183, "r2scan_gap_ev": 3.622, "hse06_gap_ev": 4.519, "relaxation": {"converged": true, "steps": 6, "energy_change_ev": -0.095, "largest_force_left_ev_per_angstrom": 0.028}, "structure_from_the_learned_potential": {"cubic_cell_side_angstrom": 9.824, "positions_angstrom": {"Mg": [[4.279, 1.812, 4.309], [4.767, 1.043, 1.004], [0.969, 1.231, 2.406], [4.979, 4.722, 5.992]], "N": [[2.022, 3.16, 4.838], [4.074, 2.767, 6.426], [1.18, 1.22, 0.278], [1.48, 9.135, 4.318], [2.974, 7.644, 3.016], [1.569, 3.045, 7.95], [9.675, 7.151, 3.131], [6.205, 1.518, 7.612], [2.786, 8.223, 6.576], [3.468, 4.929, 3.033], [8.198, 0.866, 5.897], [6.054, 6.752, 9.185], [0.719, 4.627, 2.81], [4.027, 6.0, 7.307], [2.335, 3.516, 0.901], [6.426, 1.747, 4.33], [1.825, 6.098, 5.025], [8.602, 0.146, 8.721]], "O": [[8.816, 6.79, 8.768], [9.587, 9.41, 1.561], [0.113, 8.794, 6.595], [6.969, 3.637, 6.025], [8.453, 2.649, 8.314], [3.827, 1.91, 9.11], [4.16, 5.25, 0.386], [1.941, 0.979, 6.45], [7.101, 5.926, 6.888], [8.601, 5.296, 4.757], [0.938, 8.449, 9.249], [4.309, 9.577, 4.622], [4.911, 2.979, 1.851], [9.354, 4.54, 7.091], [5.383, 6.733, 2.134], [8.877, 1.719, 3.17], [5.277, 9.043, 0.813], [1.123, 6.135, 0.558], [7.292, 8.369, 7.168], [1.336, 6.25, 7.789], [4.954, 6.454, 4.718], [5.421, 4.029, 8.384], [7.603, 7.763, 1.359], [7.856, 9.141, 3.595], [7.925, 4.942, 2.306], [3.129, 0.792, 2.628], [9.725, 4.031, 0.05], [6.832, 1.726, 0.475]], "Si": [[2.484, 6.562, 6.684], [8.088, 4.834, 6.18], [0.169, 9.773, 9.785], [8.666, 8.342, 2.412], [4.823, 5.55, 8.761], [4.845, 2.547, 7.913], [2.334, 2.58, 6.378], [2.19, 2.351, 9.438], [7.485, 1.474, 8.852], [3.088, 9.272, 3.572], [3.796, 4.138, 1.54], [1.015, 4.602, 1.111], [0.599, 6.899, 9.05], [7.369, 6.982, 8.127], [4.231, 6.468, 3.229], [7.925, 0.837, 4.171], [1.6, 9.285, 6.05], [9.111, 5.498, 3.221], [9.783, 3.547, 8.301], [8.563, 9.481, 7.06], [6.857, 1.966, 6.027], [1.422, 7.414, 3.879], [2.008, 4.606, 4.024], [6.015, 7.643, 0.929]], "Y": [[4.958, 8.1, 6.173], [7.153, 2.981, 2.269]]}}, "structure_relaxed_by_dft": {"cubic_cell_side_angstrom": 9.824, "positions_angstrom": {"Mg": [[4.261, 1.773, 4.363], [4.708, 1.027, 1.022], [0.967, 1.204, 2.463], [4.95, 4.729, 5.965]], "N": [[2.036, 3.138, 4.813], [4.068, 2.767, 6.437], [1.19, 1.228, 0.322], [1.477, 9.139, 4.296], [2.979, 7.636, 3.024], [1.549, 3.005, 7.935], [9.663, 7.15, 3.128], [6.201, 1.525, 7.626], [2.776, 8.209, 6.571], [3.473, 4.917, 3.027], [8.208, 0.879, 5.911], [6.054, 6.772, 9.17], [0.708, 4.626, 2.799], [4.019, 5.981, 7.289], [2.34, 3.554, 0.872], [6.411, 1.733, 4.353], [1.82, 6.083, 5.016], [8.625, 0.18, 8.725]], "O": [[8.838, 6.807, 8.788], [9.567, 9.418, 1.561], [0.122, 8.792, 6.59], [6.979, 3.632, 6.022], [8.412, 2.701, 8.334], [3.813, 1.925, 9.12], [4.162, 5.274, 0.375], [1.973, 0.965, 6.403], [7.138, 5.923, 6.891], [8.581, 5.268, 4.732], [0.972, 8.477, 9.243], [4.305, 9.537, 4.641], [4.903, 2.977, 1.815], [9.385, 4.526, 7.051], [5.395, 6.726, 2.137], [8.858, 1.731, 3.187], [5.261, 9.041, 0.806], [1.12, 6.179, 0.596], [7.317, 8.366, 7.171], [1.37, 6.227, 7.826], [4.945, 6.43, 4.709], [5.428, 4.026, 8.401], [7.583, 7.781, 1.36], [7.866, 9.145, 3.606], [7.918, 4.947, 2.27], [3.147, 0.789, 2.659], [9.74, 4.071, 0.021], [6.841, 1.697, 0.494]], "Si": [[2.475, 6.554, 6.68], [8.099, 4.821, 6.168], [0.184, 9.781, 9.797], [8.656, 8.347, 2.411], [4.826, 5.551, 8.749], [4.836, 2.553, 7.929], [2.325, 2.575, 6.363], [2.175, 2.361, 9.441], [7.489, 1.491, 8.867], [3.098, 9.253, 3.572], [3.802, 4.148, 1.52], [1.021, 4.626, 1.099], [0.628, 6.92, 9.063], [7.394, 6.979, 8.127], [4.225, 6.462, 3.22], [7.922, 0.837, 4.182], [1.6, 9.278, 6.026], [9.097, 5.498, 3.202], [9.781, 3.553, 8.288], [8.581, 9.489, 7.074], [6.854, 1.96, 6.037], [1.424, 7.409, 3.868], [2.0, 4.597, 4.019], [6.0, 7.648, 0.932]], "Y": [[4.946, 8.086, 6.178], [7.143, 2.986, 2.265]]}}, "run_times": ["a learned potential's quench at 7 K/ps in LAMMPS, 4 melts to a run, 4 runs (398 atoms): 4,513 to 4,726 s each on 4 vCPUs (AMD EPYC).", "a learned potential's quench of 6 small cells in LAMMPS (81 atoms): 292 s on 4 vCPUs (AMD EPYC).", "r²SCAN relaxation, 6 runs (76 to 84 atoms): 16 to 32 s each on 16 vCPUs (AMD EPYC, Intel Xeon).", "r²SCAN single point, 6 runs (76 to 84 atoms): 5 to 31 s each on 16 vCPUs (AMD EPYC, Intel Xeon).", "HSE06 single point, 6 runs (76 to 84 atoms): 10 to 45 s each on 16 vCPUs (AMD EPYC, Intel Xeon)."]}